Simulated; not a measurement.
{"formula": "Ba3(SeO3)2Br2", "space_group": "C2/c", "property": "band gap", "method": {"name": "HSE06, without phonons or spin–orbit coupling, but for the values that name the coupling", "program": "dft", "known_error": "In our tests on crystals other than halides to which it gave 4 to 6 eV, HSE06 missed 14 measured band gaps by 0.4 eV on average, nearly always too narrow, and 28 edges of absorption by as much, either way."}, "notes": ["HSE06's band edges were sought on its k-mesh, at points where the ground state's bands lie at or near their edges, and where its own levels pointed to a narrower gap. So a place that symmetry doesn't fix is usually taken from those bands, and is only rough.", "Coordinates of k are in the reciprocal axes of the conventional cell."], "values": {"band_gap_eV": 5.56, "gap_type": "indirect, but nearly direct", "valence_top_at": "near k = (0.5, 0, 0)", "conduction_bottom_at": "near k = (1, 0.29, 0)", "least_direct_gap_eV": 5.58, "least_direct_gap_at": "near k = (1, 0.29, 0)", "band_gap_with_spin_orbit_eV": 5.56}, "structure": {"cell": {"a": 13.892, "b": 5.88, "c": 14.194, "beta": 92.6}, "sites": [["Ba", "4e", 0, 0.0296, 0.25], ["Ba", "8f", 0.2062, 0.4994, 0.8576], ["Se", "8f", 0.1026, 0.5003, 0.1233], ["Br", "8f", 0.1463, 0.0039, 0.9469], ["O", "8f", 0.0149, 0.4702, 0.3571], ["O", "8f", 0.1382, 0.2707, 0.6917], ["O", "8f", 0.1517, 0.2826, 0.1917]], "relaxed_in": "r²SCAN", "starting_structure": "a guess, made by putting other elements into another crystal's structure, and relaxing or resizing it with learned potentials"}, "ground_state": {"method": "r²SCAN", "program": "dft", "energy_above_hull_meV_per_atom": 0, "band_gap_eV": 4.65, "magnetic_order": "none"}, "notes_on_the_results": {"notes": ["Spin–orbit coupling doesn't change the gap in r²SCAN on this structure, and so is taken not to change HSE06's."]}, "run_times": {"this_property": ["HSE06 single point with band energies (26 atoms, 12 k-points, bands at 5 k-points): 70 s on 16 vCPUs (Intel Xeon).", "r²SCAN+SOC single point with band energies (26 atoms, 16 k-points, with a search for the band edges over many further k-points): 47 s on 16 vCPUs (Intel Xeon).", "Together these used 31 vCPU-minutes.", "Of these, the runs added for a study of the band edges with spin–orbit coupling (methods run: r²SCAN+SOC) used 13 vCPU-minutes.", "A calculation may also rest on runs that weren't added for it."]}}